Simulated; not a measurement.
{"formula": "RbYNb6Cl18", "space_group": "R3", "property": "orbital make-up of the electronic states", "method": {"name": "r²SCAN+rVV10, with Löwdin's projections of the states", "program": "our DFT code", "known_error": "In our tests on 61 crystals, our DFT code and VASP agreed within 0.05 eV on a centre and 1 point on a share nine times in ten, but another choice of orbitals often changes a share by 10 to 60% of itself, and typically moves a centre by 0.1 eV, or by 0.3 for an early metal's d and 0.7 for a metal's p."}, "notes": ["Our DFT code projects the states on free atoms' orbitals, made orthogonal by Löwdin's method, and our own script averages over energy, so counts and shares are approximate.", "A shell's centre is the mean energy of the middle 80% of its filled states, over all its element's atoms, and its marks are the means around their 10% and 90% points. Its count includes its share of the bonds, so a formally empty shell has one too.", "Energies are from the valence-band top, and states are counted down to −17 eV. A shell may have gaps between its marks, so its centre is a mean and needn't be a level. Weight in a distant band can pull a mark far out, and the centre too.", "The shares of the highest filled and the lowest empty state are means over any states that are degenerate with them. Those within 0.3 eV can differ, since a flatter band nearby can outweigh that state.", "The rest of the states lies in shells that aren't named, such as most elements' outer s, or in no orbital, as between the atoms. Most metals' empty p shells aren't projected on, so their neighbours' counts and shares take in part of that weight.", "The d shell of Y is wide enough to take in part of the neighbours' states, so its weight in the filled states can be too high.", "These states are calculated without spin–orbit coupling, which would split Rb 4p.", "The remaining notes are on the crystal's structure and ground state.", "The gap of a halide in r²SCAN+rVV10 is typically 25 to 35% too narrow, by our tests."], "structure": {"cell": {"a": 9.265, "c": 25.445}, "sites": [["Rb", "3a", 0, 0, -0.0012], ["Y", "3a", 0, 0, 0.2749], ["Nb", "9b", 0.0398, 0.1978, 0.823], ["Nb", "9b", 0.1766, 0.7079, 0.3966], ["Cl", "9b", 0.0318, 0.2482, 0.2167], ["Cl", "9b", 0.048, 0.233, 0.6659], ["Cl", "9b", 0.0543, 0.2469, 0.4436], ["Cl", "9b", 0.119, 0.701, 0.0029], ["Cl", "9b", 0.1401, 0.7197, 0.776], ["Cl", "9b", 0.1462, 0.7141, 0.5532]], "relaxed_in": "r²SCAN+rVV10", "starting_structure": "a guess, made by putting other elements into another crystal's structure, and relaxing or resizing it with learned potentials"}, "values": {"filled_shells": {"Rb 4p": {"electrons_per_atom": 6.0, "centre_eV": -11.21, "lower_mark_eV": -11.2, "upper_mark_eV": -11.2}, "Y 4d": {"electrons_per_atom": 1.6, "centre_eV": null, "lower_mark_eV": null, "upper_mark_eV": -3.1}, "Nb 4d": {"electrons_per_atom": 3.8, "centre_eV": -3.21, "lower_mark_eV": null, "upper_mark_eV": -0.9}, "Cl 3p": {"electrons_per_atom": 5.4, "centre_eV": -4.4, "lower_mark_eV": -6.0, "upper_mark_eV": -2.9}}, "shares_within_0.3_eV_of_the_valence_band_top_percent": {"Nb 4d": 61, "Cl 3p": 33, "the rest": 5}, "shares_within_0.3_eV_of_the_conduction_band_bottom_percent": {"Nb 4d": 81, "Cl 3p": 15, "the rest": 3}, "shares_of_the_highest_filled_state_percent": {"Nb 4d": 61, "Cl 3p": 34, "the rest": 5}, "shares_of_the_lowest_empty_state_percent": {"Nb 4d": 79, "Cl 3p": 16, "the rest": 5}}, "ground_state": {"method": "r²SCAN+rVV10", "program": "our DFT code", "energy_above_hull_meV_per_atom": 0, "magnetic_order": "none"}, "notes_on_the_results": {"notes": ["Part of Y 4d lies far down, among the s bands, which pull its lower mark down to −16.0 eV, and can pull its centre too, which comes out at −5.80 eV, so neither is given as a value.", "Part of Nb 4d lies far down, among the s bands, which pull its lower mark down to −7.9 eV, so that isn't given as a value.", "The highest energy at which Rb 4p holds most of the states is −11.18 eV, and the next band begins 4.55 eV above that."]}, "run_times": {"this_property": ["Our DFT code, r²SCAN+rVV10 single point with density of states (26 atoms, 4×4×4 k-mesh, 8×8×8 k-mesh for the density of states): 2.9 min on 16 vCPUs (Intel Xeon)."]}}